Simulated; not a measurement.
{"formula": "Mn3CuAl4", "space_group": "P4/mmm", "property": "magnetic ground state among collinear orders", "method": {"name": "r²SCAN", "program": "dft", "known_error": "On metals of V to Ni other than oxides and halides in our tests, it told rightly whether a magnet has a net moment or is an antiferromagnet in 82 of 96, made strong magnets' net moments 14% too large on average, and gave moments to 13 of 22 that have no magnetic order. Its competing phases and elements may have used any of our builds. Put on one zero, their energies agreed within 0.13 meV per atom in nine of ten, but about one magnetic run in fifty ended in another state."}, "notes": ["The moments are spins alone, and a site's is that within a sphere whose radius is about 0.4 of its atom's shortest bond.", "A label such as Mn1 counts that element's sites, in the structure's order.", "Plain r²SCAN's moments in the antiferromagnetic metals that we tested were about right where the measured ones are large, but 1 to 2 μB too high where those are about 2 μB or less. Plain r²SCAN also gives moments, small or large, to many metals that have no magnetic order.", "r²SCAN's large moments on Mn made several metals' volumes over 5% too large in our tests."], "caution": "Some of these results are doubtful; see the notes after them.", "values": {"magnetic_order": "antiferromagnetic", "kind_of_order_is_decided_in_this_method": true, "net_moment_μB_per_formula_unit": 0.0, "site_moments_μB": {"Mn1": [3.13, -3.13], "Mn2": [3.11, -3.11], "Al2": [0.06, -0.06]}, "list_of_orders": [{"order": "the ground state's order (spins opposed in none of the Mn1–Mn1 pairs at 2.75 Å, all of the Mn1–Mn2 pairs at 3.57 Å and all of the Mn2–Mn2 pairs at 6.90 Å)", "energy_meV_per_magnetic_atom": -25}, {"order": "spins opposed in none of the Mn1–Mn1 pairs at 2.75 Å, all of the Mn1–Mn2 pairs at 3.57 Å and none of the Mn2–Mn2 pairs at 6.90 Å", "energy_meV_per_magnetic_atom": -19.8}, {"order": "spins opposed in none of the Mn1–Mn1 pairs at 2.75 Å, half of the Mn1–Mn2 pairs at 3.57 Å and all of the Mn2–Mn2 pairs at 6.90 Å", "energy_meV_per_magnetic_atom": -11.3}, {"order": "parallel spins", "energy_meV_per_magnetic_atom": 0}, {"order": "spins opposed in all of the Mn1–Mn1 pairs at 2.75 Å, none of the Mn1–Mn2 pairs at 3.57 Å and all of the Mn2–Mn2 pairs at 6.90 Å", "energy_meV_per_magnetic_atom": 106}]}, "structure": {"cell": {"a": 2.794, "c": 13.933}, "sites": [["Mn", "1a", 0, 0, 0], ["Mn", "2g", 0, 0, 0.2555], ["Cu", "1b", 0, 0, 0.5], ["Al", "2h", 0.5, 0.5, 0.1275], ["Al", "2h", 0.5, 0.5, 0.3813]], "relaxed_in": "r²SCAN", "starting_structure": "a guess, made by putting other elements into another crystal's structure, and relaxing or resizing it with learned potentials"}, "ground_state": {"method": "r²SCAN", "program": "dft", "energy_above_hull_meV_per_atom": 1}, "notes_on_the_results": {"notes": ["By their coarse meshes of k-points, the list's energies can be several meV off.", "Spins are parallel out to 2.79 Å, and opposed in all of the Mn1–Mn2 pairs at 3.56 Å and in none of the Mn1–Mn1 pairs at 3.95 Å. The spins form alternating (001) layers, 3.6 to 6.8 Å apart.", "This is the lowest state found from 14 collinear starts. The list's distances and energies, per Mn, are from rougher runs with fewer k-points, on the structure relaxed from parallel spins. With the two compared states relaxed and with the full k-points, this state lies 35 meV per Mn below parallel spins. The list leaves out further states, from +2.8 up."]}}